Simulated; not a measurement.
{"series": "Adsorption of aromatic rings on W(110), with half a layer of O in threefold hollows (2×1)", "what_changes": "the ring", "about": "These values are gathered from the members' own records, and the series may have further members that aren't given here. A pair of members is compared in the methods that have both. The methods disagree on it if two put it in opposite orders, each by more than any stated margin, and it's otherwise too close to tell if one is within that margin. Signs are counted likewise. A percentage is null where the mean size is within the margin. Agreement between methods doesn't show that they're right.", "quantities": [{"quantity": "adsorption energy, in eV", "methods_and_checks": ["Plane-wave PAW DFT, with one adsorbate in a periodic slab's cell. A learned potential proposed the poses, r²SCAN+rVV10 relaxed the best, and the other functionals took its lowest structure, which they relaxed again on metals and left as it was elsewhere, so another form may be lower in them. Each value is for the lowest structure found in which the adsorbate stays whole, counted from the clean slab and the free adsorbate, and is negative for binding. A member that reacted in every start, or in effect in its lowest structure, is missing. Reactions weren't searched for and no barrier was calculated, so a member with no remark on a lower product may be only metastable too. Members can also differ in their cell, as each one's coverage shows, and unlike surfaces in their slab's thickness and in how fully they're ended."], "members": [{"member": "C6H6", "note": "0.9 per nm²; no bond to the surface; its class is unchecked against measurements", "r²SCAN+rVV10": -0.71, "rev-vdW-DF2": -0.57, "vdW-DF2": -0.53}, {"member": "pyridine", "note": "0.9 per nm²; N bonded to the surface's W at 2.30 Å; its class is unchecked against measurements", "r²SCAN+rVV10": -1.29, "rev-vdW-DF2": -1.16, "vdW-DF2": -0.9}, {"member": "pyrrole", "note": "0.9 per nm²; C partly bonded to the surface's W at 2.81 Å, hydrogen-bonded; its class is unchecked against measurements", "r²SCAN+rVV10": -0.96, "rev-vdW-DF2": -0.81, "vdW-DF2": -0.64}, {"member": "thiophene", "note": "0.9 per nm²; S bonded to the surface's W at 2.75 Å; its class is unchecked against measurements", "r²SCAN+rVV10": -0.8, "rev-vdW-DF2": -0.68, "vdW-DF2": -0.54}, {"member": "imidazole", "note": "0.9 per nm²; N bonded to the surface's W at 2.25 Å; the search also met a lower product of a reaction, at -2.46 eV in r²SCAN+rVV10; its class is unchecked against measurements", "r²SCAN+rVV10": -1.44, "rev-vdW-DF2": -1.3, "vdW-DF2": -1.05}, {"member": "triazole", "note": "0.9 per nm²; N bonded to the surface's W at 2.25 Å, hydrogen-bonded; the search also met a lower product of a reaction, at -2.20 eV in r²SCAN+rVV10; its class is unchecked against measurements", "r²SCAN+rVV10": -1.35, "rev-vdW-DF2": -1.22, "vdW-DF2": -0.98}, {"member": "benzotriazole", "note": "0.9 per nm²; N bonded to the surface's W at 2.09 Å; its class is unchecked against measurements", "r²SCAN+rVV10": -2.3, "rev-vdW-DF2": -2.06, "vdW-DF2": -1.37}], "agreement": {"margin": 0.05, "all methods": {"on_each_member's_sign": {"agree": 7, "disagree": 0}, "on_each_pair's_order": {"agree": 20, "disagree": 0, "too_close_to_tell": 1}}, "rev-vdW-DF2 against r²SCAN+rVV10": {"on_each_member's_sign": {"agree": 7, "disagree": 0}, "on_each_pair's_order": {"agree": 21, "disagree": 0}, "mean_difference": 0.15, "mean_absolute_difference_as_percent_of_the_mean_size": 11.9, "mean_absolute_difference_in_changes_between_members_as_percent_of_their_mean_size": 6.4}, "vdW-DF2 against r²SCAN+rVV10": {"on_each_member's_sign": {"agree": 7, "disagree": 0}, "on_each_pair's_order": {"agree": 20, "disagree": 0, "too_close_to_tell": 1}, "mean_difference": 0.406, "mean_absolute_difference_as_percent_of_the_mean_size": 32.1, "mean_absolute_difference_in_changes_between_members_as_percent_of_their_mean_size": 40.1}}}]}